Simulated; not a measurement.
{"material": "Pnnm NiSb₂(010) on R-3 TiNb₃O₆(10-11)", "family": "metals on semiconductors and insulators", "design": {"substrate": "TiNb3O6", "film": "NiSb2", "fit": 1}, "method": "One abrupt interface between two stoichiometric slabs in vacuum, at 0 K, with the film strained to the substrate. Indices are on the axes of each space group's standard setting. Each crystal was relaxed beforehand in r²SCAN+rVV10 in VASP. The learned potential PET-MAD ranked its faces and endings, and with D3 chose the arrangement, and but for magnetic metals and some other magnets set the film's thinning and inner displacements and each slab's far face, which DFT holds as they are. r²SCAN+rVV10 in our DFT code (PAW, 480 eV, dipole correction) relaxed up to 6 Å on each side of the interface, and the same atoms of each slab alone, for up to three pairs of endings. The values are those of the pair with the highest work of separation less the cost of its two cuts, which is the potential's less what the bare slabs gain in DFT. Band edges are those of the unstrained bulk crystals in HSE06, plus any spin–orbit shift from r²SCAN in VASP, lined up by the atoms' potentials in each slab's middle, and followed to the interface along any field there.", "check_against_measurements": {"summary": "The barriers were compared with published measurements on 249 pairs, whatever face was measured and with a pair's two barriers related by its measured gap, and were 0.45 eV off for electrons and 0.53 for holes (root mean square), with the largest misses on wide gaps. Their differences between two substrates under one metal beat predicting none, though for electrons only narrowly without the gaps of over 5 eV, but those between two metals on one substrate didn't: they were 0.44 eV off against 0.38, though 70% of those measured at 0.2 eV or more had the right sign. The works were compared with those of 62 pairs, mostly from liquid drops on ceramics or glass and then raised by 28% (the median by which the solid metals' calculated surface energies exceed their liquids' measured surface tensions), and were 0.76 J/m² too high on average, most of all on nitrides, SiC and diamond, and their differences were worse than predicting none (1.04 against 0.54 J/m²). The dipole is unchecked. Where two metals' barriers were calculated to differ by 0.65 eV or more, the measured difference was typically a third of that, so a ranking of metals is the calculation's, and may not hold in real contacts. The 25 electron barriers that were calculated at 0.6 eV or less, with 1.5 eV or more for holes, were 0.5 eV too low on average. About a fifth of the library was added after this comparison: most of its magnets, ordered alloys and semimetals, every crystal of over 24 atoms, and those with Pr, Nd or a noble gas. Eleven electron barriers with those metals, seven of them Cr's, were then 0.77 eV off, or 0.43 without Cr on BN, which was 2.2 eV too low. Three more were stopped unfinished.", "properties": {"electron barrier": {"bar": "missed, with an error in a change of substrate of 0.63 eV, against a bar of 0.40 and 1.31 for predicting no change", "least_change_taken_as_resolved": "0.65 eV"}, "hole barrier": {"bar": "missed, with an error in a change of substrate of 0.80 eV, against a bar of 0.40 and 1.71 for predicting no change", "least_change_taken_as_resolved": "0.8 eV"}}, "failed": {"a barrier's change between two metals on one substrate": "an error of 0.44 eV, against a bar of 0.40 and 0.38 for predicting no change", "work of separation": "an error in a change of 1.04 J/m², against a bar of 0.45 and 0.54 for predicting no change"}}, "known_limit": "Against measurements of liquid metals on crystals with a gap, this method's works of separation did worse than predicting no change. They are those of ideal, clean faces, and can be many times the measured ones, above all on diamond, SiC and nitrides.", "warnings": ["Nothing tests how far the two crystals would react in time, or whether this interface could be grown. Other faces, endings or oxygen contents can give very different values."], "substrate": {"formula": "TiNb3O6", "space_group": "R-3", "lattice_lengths_A": [7.904, 7.904, 14.392], "face": "(10-11)", "cells_in_the_ending": 1, "outer_planes_before_relaxing": "O, O at 0.5 Å, TiNbO at 0.9 Å, O₂ at 1.5 Å", "on_the_relaxed_bare_face": "each element's outermost atom lies at a depth of 0.0 Å for O, 0.8 Å for Nb and 1.2 Å for Ti", "hse06_gap_eV": 1.35, "r2scan_rvv10_gap_without_spin_orbit_coupling_eV": 0.72, "spin_orbit_coupling_included": true, "bare_ionisation_energy_eV": 4.94, "bare_electron_affinity_eV": 3.59}, "film": {"formula": "NiSb2", "space_group": "Pnnm", "lattice_lengths_A": [5.172, 6.294, 3.848], "face": "(010)", "cells_in_the_ending": 1, "outer_planes_before_relaxing": "Sb, Ni at 0.9 Å, Sb at 1.8 Å", "on_the_relaxed_bare_face": "each element's outermost atom lies at a depth of 0.0 Å for Sb and 1.0 Å for Ni", "note": "The lattice lengths are the unstrained crystal's, and the bare levels the strained film's.", "bare_work_function_eV": 4.53}, "fit": "2 cells of NiSb₂(010) on 1 of TiNb₃O₆(10-11), with [101] along [1-10-1], in 42.0 Å² and 104 atoms; the film is strained by +2.7% and +2.7% in the plane and −1.8% along its normal", "values": {"electron_barrier_eV": 0.72, "hole_barrier_eV": 0.63, "work_of_separation_J_per_m2": 0.72, "shortest_distance_across_A": 2.09, "interface_dipole_eV": 0.22}, "standard_errors": {}, "definitions": {"electron_barrier_eV": "The substrate's conduction edge less the Fermi level.", "hole_barrier_eV": "The Fermi level less the substrate's valence edge.", "work_of_separation_J_per_m2": "The energy to part the interface into two relaxed slabs, with the film still strained.", "shortest_distance_across_A": "The shortest distance between an atom of the substrate and one of the film.", "interface_dipole_eV": "How far joining raises the film's levels against the substrate's, from where a common vacuum level puts them."}, "search": ["the learned potential PET-MAD, with D3's dispersion, relaxed 32 placings, and has a work of separation of 0.79 J/m² for this one", "TiNb₃O₆ ends, before relaxing and in one cell of its face, in O, O at 0.5 Å, TiNbO at 0.9 Å, O₂ at 1.5 Å", "NiSb₂ ends, before relaxing and in one cell of its face, in Sb, Ni at 0.9 Å, Sb at 1.8 Å"], "other_endings": [], "bonding": "shortest distance across 2.09 Å (Sb–O, the film's atom first); contacts within 1.17 times their covalent radii and 0.7 Å of both atoms' shortest: Sb–O 2.4 per nm² at 2.09 Å, Sb–Ti 2.4 per nm² at 2.85 Å", "structure": {"cell_A": [[6.621, 0.0, 0.0], [1.904, 6.342, 0.0], [0.0, 0.0, 50.4]], "symbols": "O O Nb Ti O O O Nb Nb O O Nb Nb O O O Ti Nb O O O O Nb Ti O O O Nb Nb O O Nb Nb O O O Ti Nb O O O O Nb Ti O O O Nb Nb O O Nb Nb O O O Ti Nb O O O O Nb Ti O O O Nb Nb O O Nb Nb O O O Ti Nb O O Sb Ni Sb Sb Ni Sb Sb Ni Sb Sb Ni Sb Sb Ni Sb Sb Ni Sb Sb Ni Sb Sb Ni Sb", "substrate_atoms": 80, "positions_from_the_learned_potential_A": [[1.63, 0.92, 7.0], [4.37, 2.26, 7.44], [2.3, 2.57, 7.76], [5.23, 3.79, 8.2], [7.02, 3.34, 8.0], [3.22, 4.38, 8.37], [5.48, 5.67, 8.47], [1.66, 0.12, 8.77], [4.21, 1.13, 9.22], [6.37, 0.59, 9.36], [5.06, 3.03, 9.91], [7.21, 2.46, 9.96], [3.05, 3.52, 10.35], [7.78, 4.29, 10.66], [3.46, 5.62, 10.84], [4.44, 0.36, 11.16], [8.09, 6.03, 11.29], [2.52, 1.01, 11.4], [0.47, 1.51, 11.78], [3.21, 2.82, 12.25], [8.21, 5.67, 13.13], [2.44, 0.65, 13.6], [0.38, 1.14, 13.95], [3.35, 2.49, 14.09], [5.1, 1.82, 14.18], [1.32, 2.89, 14.53], [3.63, 4.23, 14.72], [1.69, 5.0, 15.05], [4.24, 6.04, 15.43], [6.37, 5.48, 15.57], [3.15, 1.6, 15.99], [5.28, 1.04, 16.13], [1.2, 2.08, 16.51], [5.89, 2.85, 16.84], [1.57, 4.19, 17.03], [4.42, 5.26, 17.38], [6.17, 4.59, 17.47], [2.51, 5.94, 17.61], [5.18, 0.09, 17.96], [1.31, 1.41, 18.43], [6.31, 4.26, 19.31], [2.44, 5.58, 19.78], [7.0, 6.07, 20.13], [1.44, 1.07, 20.27], [3.19, 0.41, 20.36], [6.04, 1.48, 20.72], [1.72, 2.82, 20.9], [6.41, 3.59, 21.23], [2.33, 4.62, 21.62], [4.46, 4.07, 21.75], [1.25, 0.18, 22.17], [5.28, 5.96, 22.31], [5.92, 0.66, 22.69], [3.99, 1.43, 23.02], [6.29, 2.77, 23.21], [2.52, 3.84, 23.56], [4.27, 3.18, 23.65], [7.23, 4.52, 23.79], [5.18, 5.01, 24.14], [7.93, 6.33, 24.61], [4.4, 2.84, 25.49], [7.14, 4.16, 25.97], [5.1, 4.66, 26.32], [8.06, 5.98, 26.45], [3.18, 5.31, 26.54], [4.15, 0.06, 26.91], [6.43, 1.38, 27.09], [4.52, 2.17, 27.41], [7.03, 3.2, 27.8], [2.55, 2.65, 27.9], [7.87, 5.08, 28.37], [3.39, 4.56, 28.51], [5.93, 5.56, 28.89], [2.12, 0.02, 29.25], [4.41, 1.31, 29.38], [7.21, 2.37, 29.77], [2.37, 1.84, 29.72], [5.29, 3.09, 29.99], [3.3, 3.55, 30.27], [6.08, 4.8, 30.77], [6.02, 1.92, 43.4], [5.8, 4.21, 42.4], [1.62, 3.57, 41.9], [4.76, 3.44, 40.31], [2.42, 4.16, 39.5], [6.69, 4.87, 38.68], [5.74, 1.71, 37.28], [5.72, 4.17, 36.42], [1.45, 3.44, 35.66], [4.8, 3.49, 34.06], [2.42, 4.14, 33.49], [6.84, 5.05, 32.71], [3.67, 5.09, 43.4], [1.54, 1.04, 42.4], [3.98, 0.4, 41.9], [0.5, 0.27, 40.31], [4.77, 0.99, 39.5], [2.42, 1.7, 38.68], [3.37, 4.87, 37.27], [1.47, 0.99, 36.44], [3.83, 0.29, 35.66], [0.62, 0.34, 34.1], [4.81, 1.04, 33.49], [2.58, 1.76, 32.56]], "relaxed_positions_A": [[1.63, 0.92, 7.0], [4.37, 2.26, 7.44], [2.3, 2.57, 7.76], [5.23, 3.79, 8.2], [7.02, 3.34, 8.0], [3.22, 4.38, 8.37], [5.48, 5.67, 8.47], [1.66, 0.12, 8.77], [4.21, 1.13, 9.22], [6.37, 0.59, 9.36], [5.06, 3.03, 9.91], [7.21, 2.46, 9.96], [3.05, 3.52, 10.35], [7.78, 4.29, 10.66], [3.46, 5.62, 10.84], [4.44, 0.36, 11.16], [8.09, 6.03, 11.29], [2.52, 1.01, 11.4], [0.47, 1.51, 11.78], [3.21, 2.82, 12.25], [8.21, 5.67, 13.13], [2.44, 0.65, 13.6], [0.38, 1.14, 13.95], [3.35, 2.49, 14.09], [5.1, 1.82, 14.18], [1.32, 2.89, 14.53], [3.63, 4.23, 14.72], [1.69, 5.0, 15.05], [4.24, 6.04, 15.43], [6.37, 5.48, 15.57], [3.15, 1.6, 15.99], [5.28, 1.04, 16.13], [1.2, 2.08, 16.51], [5.89, 2.85, 16.84], [1.57, 4.19, 17.03], [4.42, 5.26, 17.38], [6.17, 4.59, 17.47], [2.51, 5.94, 17.61], [5.18, 0.09, 17.96], [1.31, 1.41, 18.43], [6.31, 4.26, 19.31], [2.44, 5.58, 19.78], [7.0, 6.07, 20.13], [1.44, 1.07, 20.27], [3.19, 0.41, 20.36], [6.04, 1.48, 20.72], [1.72, 2.82, 20.9], [6.41, 3.59, 21.23], [2.33, 4.62, 21.62], [4.46, 4.07, 21.75], [1.25, 0.18, 22.17], [5.28, 5.96, 22.31], [5.92, 0.66, 22.69], [3.99, 1.43, 23.02], [6.29, 2.77, 23.21], [2.52, 3.84, 23.56], [4.27, 3.18, 23.65], [7.23, 4.52, 23.79], [5.18, 5.01, 24.14], [7.93, 6.33, 24.61], [4.4, 2.84, 25.49], [7.15, 4.15, 25.96], [5.1, 4.66, 26.32], [8.07, 5.99, 26.45], [3.19, 5.34, 26.53], [4.14, 0.05, 26.89], [6.44, 1.4, 27.08], [4.51, 2.16, 27.41], [7.04, 3.21, 27.8], [2.55, 2.64, 27.88], [7.87, 5.1, 28.36], [3.38, 4.54, 28.5], [5.92, 5.57, 28.88], [2.1, 0.01, 29.25], [4.4, 1.32, 29.35], [7.2, 2.37, 29.76], [2.34, 1.82, 29.71], [5.28, 3.08, 29.97], [3.29, 3.53, 30.25], [6.05, 4.8, 30.75], [6.05, 1.93, 43.41], [5.82, 4.23, 42.41], [1.64, 3.58, 41.92], [4.78, 3.46, 40.32], [2.44, 4.17, 39.51], [6.71, 4.89, 38.69], [5.74, 1.72, 37.29], [5.73, 4.17, 36.45], [1.45, 3.45, 35.64], [4.84, 3.53, 34.06], [2.44, 4.16, 33.48], [6.88, 5.09, 32.65], [3.69, 5.1, 43.41], [1.56, 1.06, 42.41], [4.0, 0.41, 41.92], [0.52, 0.29, 40.32], [4.8, 1.0, 39.51], [2.44, 1.72, 38.69], [3.37, 4.87, 37.28], [1.48, 1.0, 36.47], [3.83, 0.29, 35.66], [0.62, 0.35, 34.13], [4.82, 1.06, 33.49], [2.59, 1.77, 32.54]], "largest_force_eV_per_A": 0.036}, "run_times": ["structure search with the learned potential PET-MAD and D3 (104 atoms): 216 s on 16 vCPUs (AMD EPYC).", "r²SCAN+rVV10 potentials and edges of a bulk crystal in our DFT code (20 atoms): 7 s on 16 vCPUs (AMD EPYC).", "HSE06 band edges of a bulk crystal in our DFT code (20 atoms): 40 s on 60 vCPUs (AMD EPYC).", "r²SCAN+rVV10 relaxation of a slab in our DFT code, 3 runs (24 to 104 atoms): 67 to 710 s each on 16 vCPUs (AMD EPYC, Intel Xeon).", "r²SCAN+rVV10 single point of a slab in our DFT code, 3 runs (24 to 104 atoms): 59 to 459 s each on 16 vCPUs (AMD EPYC, Intel Xeon)."]}